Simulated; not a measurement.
{"material": "F-43m BN(110) on Pbcn CaB₂O₄(101)", "family": "junctions of semiconductors and insulators", "design": {"substrate": "CaB2O4", "film": "BN F-43m", "fit": 1}, "method": "One abrupt interface between two stoichiometric slabs in vacuum, at 0 K, with the film strained to the substrate. Indices are on the axes of each space group's standard setting. Each crystal was relaxed beforehand in r²SCAN+rVV10 in VASP. The learned potential PET-MAD ranked its faces and endings, and with D3 chose the arrangement, and but for magnetic metals and some other magnets set the film's thinning and inner displacements and each slab's far face, which DFT holds as they are. r²SCAN+rVV10 in our DFT code (PAW, 480 eV, dipole correction) relaxed up to 6 Å on each side of the interface, and the same atoms of each slab alone, for up to three pairs of endings. The values are those of the pair with the highest work of separation less the cost of its two cuts, which is the potential's less what the bare slabs gain in DFT. Band edges are those of the unstrained bulk crystals in HSE06, plus any spin–orbit shift from r²SCAN in VASP, lined up by the atoms' potentials in each slab's middle, and followed to the interface along any field there.", "check_against_measurements": {"summary": "The valence offsets were compared with published measurements on 103 pairs, whatever face was measured, and the conduction offsets on 40, many of them derived from measured gaps. They were 0.91 and 0.93 eV off (root mean square). Half of the valence offsets were within 0.38 eV, but 19 missed by over 1 eV, and the worst by 3.9 eV. Sorted afterwards, those with a face that is said to be made neutral by a partly filled plane, or with a warning of a field, did no better than predicting no change, and those with a gap of over 6 eV were about 1.2 eV off. The work and the dipole are unchecked. About a fifth of the library was added after this comparison: most of its magnets, ordered alloys and semimetals, every crystal of over 24 atoms, and those with Pr, Nd or a noble gas.", "properties": {"valence offset": {"bar": "missed, with a mean error in a change of 0.92 eV, against a bar of 0.35 and 1.76 for predicting no change", "least_change_taken_as_resolved": "0.95 eV"}, "conduction offset": {"bar": "missed, with a mean error in a change of 0.70 eV, against a bar of 0.35 and 1.42 for predicting no change", "least_change_taken_as_resolved": "0.95 eV"}}}, "known_limit": "Our DFT code often warns that a k-mesh, which is shifted off Γ, lacks the crystal's symmetry. For 107 bulk crystals with that warning, the HSE06 gaps were within 0.1 eV of VASP's. Its effect on the slabs is untested.", "warnings": ["Only those faces of CaB₂O₄ that have small cells were tried, so it may have one of lower energy.", "Nothing tests how far the two crystals would react in time, or whether this interface could be grown. Other faces, endings or oxygen contents can give very different values."], "caution": "Some of these results are doubtful; see the notes after them.", "substrate": {"formula": "CaB2O4", "space_group": "Pbcn", "lattice_lengths_A": [11.622, 4.276, 6.104], "face": "(101)", "cells_in_the_ending": 1, "outer_planes_before_relaxing": "O, BO at 0.4 Å, BO₂ at 0.9 Å, Ca₂ at 1.4 Å (the cut goes through a plane of BO₂, and leaves it partly filled, with BO)", "on_the_relaxed_bare_face": "each element's outermost atom lies at a depth of 0.0 Å for O, 0.3 Å for B and 1.4 Å for Ca", "hse06_gap_eV": 7.22, "r2scan_rvv10_gap_without_spin_orbit_coupling_eV": 5.96, "spin_orbit_coupling_included": false, "bare_ionisation_energy_eV": 8.23, "bare_electron_affinity_eV": 1.01}, "film": {"formula": "BN", "space_group": "F-43m", "lattice_lengths_A": [3.611, 3.611, 3.611], "face": "(110)", "cells_in_the_ending": 1, "outer_planes_before_relaxing": "BN, BN at 1.3 Å, BN at 2.6 Å", "on_the_relaxed_bare_face": "each element's outermost atom lies at a depth of 0.0 Å for N and 0.2 Å for B", "note": "The lattice lengths are the unstrained crystal's, and the bare levels the strained film's.", "hse06_gap_eV": 5.79, "r2scan_rvv10_gap_without_spin_orbit_coupling_eV": 4.96, "spin_orbit_coupling_included": false, "bare_ionisation_energy_eV": 8.0, "bare_electron_affinity_eV": 2.21}, "fit": "6 cells of BN(110) on 1 of CaB₂O₄(101), with [1-1-2] along [010], in 56.1 Å² and 230 atoms; the film is strained by +5.0% and −3.3% in the plane and +0.3% along its normal", "values": {"valence_offset_eV": 1.01, "conduction_offset_eV": -0.42, "work_of_separation_J_per_m2": 1.18, "shortest_distance_across_A": 1.49, "interface_dipole_eV": 0.78, "alignment": "straddling (type I), with the lower conduction edge in BN and the higher valence edge in BN"}, "standard_errors": {}, "definitions": {"valence_offset_eV": "The film's valence edge less the substrate's.", "conduction_offset_eV": "The film's conduction edge less the substrate's.", "work_of_separation_J_per_m2": "The energy to part the interface into two relaxed slabs, with the film still strained.", "shortest_distance_across_A": "The shortest distance between an atom of the substrate and one of the film.", "interface_dipole_eV": "How far joining raises the film's levels against the substrate's, from where a common vacuum level puts them."}, "search": ["the learned potential PET-MAD, with D3's dispersion, relaxed 32 placings, and has a work of separation of 1.23 J/m² for this one", "CaB₂O₄ ends, before relaxing and in one cell of its face, in O, BO at 0.4 Å, BO₂ at 0.9 Å, Ca₂ at 1.4 Å (the cut goes through a plane of BO₂, and leaves it partly filled, with BO)", "BN ends, before relaxing and in one cell of its face, in BN, BN at 1.3 Å, BN at 2.6 Å"], "other_endings": [], "bonding": "shortest distance across 1.49 Å (B–O, the film's atom first); contacts within 1.17 times their covalent radii and 0.7 Å of both atoms' shortest: B–O 3.6 per nm² at 1.49–1.52 Å, N–B 1.8 per nm² at 1.62 Å, N–Ca 1.8 per nm² at 2.68 Å", "structure": {"cell_A": [[4.276, 0.0, 0.0], [0.0, 13.127, 0.0], [0.0, 0.0, 46.08]], "symbols": "O O B O O B Ca Ca B O O B O O O O B O O B Ca Ca B O O B O O O O B O O B Ca Ca B O O B O O O O B O O B Ca Ca B O O B O O O O B O O B Ca Ca B O O B O O O O B O O B Ca Ca B O O B O O O O B O O B Ca Ca B O O B O O B N B N B N B N B N B N B N B N B N B N B N B N B N B N B N B N B N B N B N B N B N B N B N B N B N B N B N B N B N B N B N B N B N B N B N B N B N B N B N B N B N B N B N B N B N B N B N B N B N B N B N B N B N B N B N B N B N B N B N B N B N B N B N B N B N B N", "substrate_atoms": 98, "positions_from_the_learned_potential_A": [[1.17, 4.68, 6.8], [3.66, 6.22, 6.5], [0.72, 5.92, 6.72], [1.52, 7.07, 6.93], [3.32, 10.49, 7.57], [2.88, 7.03, 7.26], [0.98, 9.24, 7.88], [1.18, 2.99, 8.06], [2.9, 11.54, 8.22], [3.29, 7.84, 8.26], [1.51, 11.69, 8.42], [0.76, 12.79, 8.74], [3.65, 12.58, 8.81], [3.22, 3.16, 9.1], [1.2, 0.9, 9.02], [0.71, 4.46, 9.8], [3.61, 4.31, 9.67], [2.85, 5.35, 10.14], [0.98, 9.19, 10.17], [1.47, 5.5, 10.31], [3.3, 7.85, 10.52], [3.1, 1.23, 10.49], [1.42, 10.18, 10.92], [1.03, 6.56, 10.95], [2.8, 10.27, 11.14], [3.56, 11.36, 11.54], [0.66, 11.15, 11.58], [1.15, 1.69, 11.81], [3.12, 12.55, 11.91], [3.61, 3.09, 12.21], [0.72, 2.87, 12.25], [1.47, 3.96, 12.67], [3.29, 7.72, 12.86], [2.85, 4.06, 12.87], [0.98, 6.39, 13.24], [1.16, 12.95, 13.24], [2.85, 8.72, 13.61], [3.29, 5.05, 13.62], [1.47, 8.81, 13.81], [0.72, 9.9, 14.24], [3.61, 9.68, 14.27], [3.13, 0.26, 14.55], [1.15, 11.09, 14.63], [0.67, 1.67, 14.91], [3.56, 1.45, 14.95], [2.81, 2.54, 15.37], [0.99, 6.3, 15.56], [1.42, 2.64, 15.57], [3.3, 4.97, 15.94], [3.11, 11.53, 15.94], [1.42, 7.3, 16.31], [0.99, 3.64, 16.32], [2.81, 7.39, 16.51], [3.56, 8.48, 16.94], [0.67, 8.27, 16.97], [1.15, 11.97, 17.26], [3.13, 9.67, 17.33], [3.61, 0.25, 17.62], [0.72, 0.03, 17.65], [1.47, 1.12, 18.08], [3.29, 4.88, 18.26], [2.85, 1.22, 18.27], [0.98, 3.55, 18.64], [1.16, 10.11, 18.64], [2.85, 5.88, 19.02], [3.29, 2.22, 19.03], [1.47, 5.97, 19.21], [0.72, 7.06, 19.64], [3.61, 6.85, 19.67], [3.12, 10.46, 20.05], [1.15, 8.23, 20.09], [0.67, 11.89, 20.29], [3.57, 11.67, 20.33], [2.81, 12.8, 20.64], [0.96, 3.47, 20.94], [1.43, 12.89, 20.87], [3.28, 2.11, 21.27], [3.03, 8.63, 21.46], [1.39, 4.47, 21.7], [1.02, 0.78, 21.61], [2.77, 4.63, 21.83], [3.52, 5.61, 22.44], [0.63, 5.42, 22.39], [1.05, 8.96, 22.9], [3.11, 6.72, 23.07], [3.5, 10.36, 23.22], [0.6, 10.17, 23.24], [1.35, 11.28, 23.57], [3.68, 2.25, 23.45], [2.75, 11.48, 23.6], [0.91, 0.58, 23.87], [1.04, 7.02, 24.12], [3.12, 2.93, 24.4], [3.15, 12.7, 23.89], [1.78, 3.23, 24.41], [1.09, 3.8, 25.52], [3.91, 3.3, 25.56], [1.02, 5.22, 25.57], [0.27, 12.56, 39.36], [0.46, 0.89, 39.58], [3.99, 1.5, 38.35], [2.58, 0.94, 38.33], [1.86, 1.5, 37.0], [0.43, 0.96, 37.02], [4.0, 1.5, 35.75], [2.57, 0.96, 35.75], [0.43, 12.44, 34.47], [0.43, 0.96, 34.47], [4.0, 1.5, 33.19], [2.57, 0.96, 33.19], [1.86, 1.5, 31.91], [0.43, 0.96, 31.91], [4.0, 1.5, 30.63], [2.57, 0.96, 30.63], [1.85, 1.52, 29.38], [0.43, 0.96, 29.35], [3.99, 1.54, 28.06], [2.58, 0.97, 28.04], [1.67, 1.62, 27.05], [0.47, 0.88, 26.76], [1.7, 1.62, 39.36], [1.88, 3.08, 39.58], [1.14, 3.69, 38.35], [4.0, 3.13, 38.33], [3.28, 3.69, 37.0], [1.85, 3.14, 37.02], [1.14, 3.69, 35.75], [3.99, 3.14, 35.75], [1.86, 1.5, 34.47], [1.85, 3.14, 34.47], [1.14, 3.69, 33.19], [3.99, 3.14, 33.19], [3.28, 3.69, 31.91], [1.85, 3.14, 31.91], [1.14, 3.69, 30.63], [3.99, 3.14, 30.63], [3.27, 3.7, 29.37], [1.85, 3.14, 29.36], [1.12, 3.72, 28.11], [3.97, 3.14, 28.08], [3.23, 3.8, 26.82], [1.8, 3.14, 26.82], [0.27, 5.99, 39.36], [0.46, 7.46, 39.58], [3.99, 8.06, 38.35], [2.58, 7.5, 38.33], [1.86, 8.06, 37.0], [0.43, 7.52, 37.02], [4.0, 8.06, 35.75], [2.57, 7.52, 35.75], [0.43, 5.87, 34.47], [0.43, 7.52, 34.47], [4.0, 8.06, 33.19], [2.57, 7.52, 33.19], [1.86, 8.06, 31.91], [0.43, 7.52, 31.91], [4.0, 8.06, 30.63], [2.57, 7.52, 30.63], [1.87, 8.05, 29.36], [0.43, 7.52, 29.33], [4.01, 8.03, 28.0], [2.59, 7.51, 28.05], [1.72, 8.17, 27.02], [0.5, 7.45, 26.74], [3.12, 3.8, 39.36], [3.31, 5.27, 39.58], [2.57, 5.87, 38.35], [1.15, 5.32, 38.33], [0.43, 5.88, 37.0], [3.28, 5.33, 37.02], [2.57, 5.87, 35.75], [1.14, 5.33, 35.75], [3.28, 3.69, 34.47], [3.28, 5.33, 34.47], [2.57, 5.87, 33.19], [1.14, 5.33, 33.19], [0.43, 5.87, 31.91], [3.28, 5.33, 31.91], [2.57, 5.87, 30.63], [1.14, 5.33, 30.63], [0.43, 5.86, 29.35], [3.28, 5.33, 29.38], [2.57, 5.83, 28.04], [1.15, 5.3, 28.1], [0.39, 5.83, 26.76], [3.28, 5.29, 26.88], [1.7, 8.18, 39.36], [1.88, 9.64, 39.58], [1.14, 10.25, 38.35], [4.0, 9.69, 38.33], [3.28, 10.25, 37.0], [1.85, 9.71, 37.02], [1.14, 10.25, 35.75], [3.99, 9.71, 35.75], [1.86, 8.06, 34.47], [1.85, 9.71, 34.47], [1.14, 10.25, 33.19], [3.99, 9.71, 33.19], [3.28, 10.25, 31.91], [1.85, 9.71, 31.91], [1.14, 10.25, 30.63], [3.99, 9.71, 30.63], [3.28, 10.24, 29.37], [1.85, 9.71, 29.35], [1.15, 10.24, 28.03], [4.02, 9.69, 28.03], [3.14, 10.36, 27.02], [1.91, 9.65, 26.78], [3.12, 10.37, 39.36], [3.31, 11.83, 39.58], [2.57, 12.44, 38.35], [1.15, 11.88, 38.33], [0.43, 12.44, 37.0], [3.28, 11.9, 37.02], [2.57, 12.44, 35.75], [1.14, 11.9, 35.75], [3.28, 10.25, 34.47], [3.28, 11.9, 34.47], [2.57, 12.44, 33.19], [1.14, 11.9, 33.19], [0.43, 12.44, 31.91], [3.28, 11.9, 31.91], [2.57, 12.44, 30.63], [1.14, 11.9, 30.63], [0.42, 12.44, 29.38], [3.27, 11.9, 29.35], [2.57, 12.44, 28.04], [1.15, 11.88, 28.04], [0.27, 12.54, 27.03], [3.31, 11.83, 26.8]], "relaxed_positions_A": [[1.17, 4.68, 6.8], [3.66, 6.22, 6.5], [0.72, 5.92, 6.72], [1.52, 7.07, 6.93], [3.32, 10.49, 7.57], [2.88, 7.03, 7.26], [0.98, 9.24, 7.88], [1.18, 2.99, 8.06], [2.9, 11.54, 8.22], [3.29, 7.84, 8.26], [1.51, 11.69, 8.42], [0.76, 12.79, 8.74], [3.65, 12.58, 8.81], [3.22, 3.16, 9.1], [1.2, 0.9, 9.02], [0.71, 4.46, 9.8], [3.61, 4.31, 9.67], [2.85, 5.35, 10.14], [0.98, 9.19, 10.17], [1.47, 5.5, 10.31], [3.3, 7.85, 10.52], [3.1, 1.23, 10.49], [1.42, 10.18, 10.92], [1.03, 6.56, 10.95], [2.8, 10.27, 11.14], [3.56, 11.36, 11.54], [0.66, 11.15, 11.58], [1.15, 1.69, 11.81], [3.12, 12.55, 11.91], [3.61, 3.09, 12.21], [0.72, 2.87, 12.25], [1.47, 3.96, 12.67], [3.29, 7.72, 12.86], [2.85, 4.06, 12.87], [0.98, 6.39, 13.24], [1.16, 12.95, 13.24], [2.85, 8.72, 13.61], [3.29, 5.05, 13.62], [1.47, 8.81, 13.81], [0.72, 9.9, 14.24], [3.61, 9.68, 14.27], [3.13, 0.26, 14.55], [1.15, 11.09, 14.63], [0.67, 1.67, 14.91], [3.56, 1.45, 14.95], [2.81, 2.54, 15.37], [0.99, 6.3, 15.56], [1.42, 2.64, 15.57], [3.3, 4.97, 15.94], [3.11, 11.53, 15.94], [1.42, 7.3, 16.31], [0.99, 3.64, 16.32], [2.81, 7.39, 16.51], [3.56, 8.48, 16.94], [0.67, 8.27, 16.97], [1.15, 11.97, 17.26], [3.13, 9.67, 17.33], [3.61, 0.25, 17.62], [0.72, 0.03, 17.65], [1.47, 1.12, 18.08], [3.29, 4.88, 18.26], [2.85, 1.22, 18.27], [0.98, 3.55, 18.64], [1.16, 10.11, 18.64], [2.85, 5.88, 19.02], [3.29, 2.22, 19.03], [1.47, 5.97, 19.21], [0.72, 7.06, 19.64], [3.61, 6.85, 19.67], [3.1, 10.48, 20.05], [1.15, 8.24, 20.07], [0.66, 11.91, 20.26], [3.55, 11.69, 20.32], [2.8, 12.82, 20.61], [0.93, 3.49, 20.94], [1.42, 12.9, 20.86], [3.27, 2.12, 21.29], [3.02, 8.64, 21.46], [1.36, 4.48, 21.69], [1.0, 0.78, 21.6], [2.74, 4.64, 21.81], [3.49, 5.63, 22.41], [0.6, 5.44, 22.36], [1.02, 8.98, 22.86], [3.07, 6.74, 23.03], [3.46, 10.38, 23.22], [0.57, 10.18, 23.23], [1.32, 11.3, 23.56], [3.73, 2.27, 23.44], [2.71, 11.5, 23.58], [0.9, 0.59, 23.88], [1.0, 7.03, 24.11], [3.18, 2.96, 24.4], [3.12, 12.72, 23.86], [1.84, 3.26, 24.4], [1.15, 3.82, 25.52], [3.96, 3.33, 25.55], [1.08, 5.25, 25.55], [0.34, 12.57, 39.36], [0.53, 0.91, 39.58], [4.06, 1.52, 38.35], [2.65, 0.96, 38.33], [1.92, 1.52, 37.01], [0.49, 0.97, 37.03], [4.06, 1.52, 35.75], [2.63, 0.97, 35.75], [0.5, 12.45, 34.47], [0.5, 0.97, 34.47], [4.06, 1.52, 33.19], [2.63, 0.97, 33.19], [1.93, 1.52, 31.91], [0.5, 0.97, 31.91], [4.06, 1.52, 30.63], [2.63, 0.97, 30.63], [1.91, 1.54, 29.38], [0.49, 0.98, 29.35], [4.04, 1.56, 28.05], [2.63, 0.99, 28.04], [1.74, 1.63, 27.03], [0.54, 0.89, 26.75], [1.77, 1.64, 39.36], [1.95, 3.1, 39.58], [1.21, 3.7, 38.35], [4.07, 3.15, 38.33], [3.35, 3.71, 37.01], [1.92, 3.16, 37.03], [1.21, 3.7, 35.75], [4.06, 3.16, 35.75], [1.93, 1.52, 34.47], [1.92, 3.16, 34.47], [1.21, 3.7, 33.19], [4.06, 3.16, 33.19], [3.35, 3.7, 31.91], [1.92, 3.16, 31.91], [1.21, 3.7, 30.63], [4.06, 3.16, 30.63], [3.34, 3.71, 29.36], [1.91, 3.16, 29.37], [1.18, 3.74, 28.1], [4.04, 3.15, 28.07], [3.29, 3.83, 26.82], [1.86, 3.16, 26.81], [0.34, 6.01, 39.36], [0.53, 7.47, 39.58], [4.06, 8.08, 38.35], [2.65, 7.52, 38.33], [1.92, 8.08, 37.01], [0.49, 7.54, 37.03], [4.06, 8.08, 35.75], [2.63, 7.54, 35.75], [0.5, 5.89, 34.47], [0.5, 7.54, 34.47], [4.06, 8.08, 33.19], [2.63, 7.54, 33.19], [1.93, 8.08, 31.91], [0.5, 7.54, 31.91], [4.06, 8.08, 30.63], [2.63, 7.54, 30.63], [1.93, 8.07, 29.36], [0.5, 7.54, 29.34], [4.08, 8.05, 28.0], [2.65, 7.53, 28.05], [1.79, 8.19, 27.02], [0.56, 7.48, 26.72], [3.19, 3.82, 39.36], [3.38, 5.29, 39.58], [2.64, 5.89, 38.35], [1.22, 5.33, 38.33], [0.5, 5.89, 37.01], [3.35, 5.35, 37.03], [2.64, 5.89, 35.75], [1.21, 5.35, 35.75], [3.35, 3.7, 34.47], [3.35, 5.35, 34.47], [2.64, 5.89, 33.19], [1.21, 5.35, 33.19], [0.5, 5.89, 31.91], [3.35, 5.35, 31.91], [2.64, 5.89, 30.63], [1.21, 5.35, 30.63], [0.5, 5.87, 29.35], [3.34, 5.35, 29.38], [2.64, 5.85, 28.04], [1.21, 5.33, 28.09], [0.46, 5.85, 26.76], [3.35, 5.32, 26.87], [1.77, 8.2, 39.36], [1.95, 9.66, 39.58], [1.21, 10.27, 38.35], [4.07, 9.71, 38.33], [3.35, 10.27, 37.01], [1.92, 9.73, 37.03], [1.21, 10.27, 35.75], [4.06, 9.73, 35.75], [1.93, 8.08, 34.47], [1.92, 9.73, 34.47], [1.21, 10.27, 33.19], [4.06, 9.73, 33.19], [3.35, 10.27, 31.91], [1.92, 9.73, 31.91], [1.21, 10.27, 30.63], [4.06, 9.73, 30.63], [3.35, 10.26, 29.37], [1.92, 9.74, 29.36], [1.21, 10.26, 28.03], [4.08, 9.71, 28.05], [3.21, 10.38, 27.03], [1.97, 9.67, 26.79], [3.19, 10.39, 39.36], [3.38, 11.85, 39.58], [2.64, 12.46, 38.35], [1.22, 11.9, 38.33], [0.5, 12.46, 37.01], [3.35, 11.91, 37.03], [2.64, 12.45, 35.75], [1.21, 11.91, 35.75], [3.35, 10.27, 34.47], [3.35, 11.91, 34.47], [2.64, 12.45, 33.19], [1.21, 11.91, 33.19], [0.5, 12.45, 31.91], [3.35, 11.91, 31.91], [2.64, 12.45, 30.63], [1.21, 11.91, 30.63], [0.49, 12.46, 29.38], [3.34, 11.93, 29.36], [2.63, 12.46, 28.03], [1.22, 11.9, 28.05], [0.35, 12.55, 27.03], [3.38, 11.85, 26.81]], "largest_force_eV_per_A": 0.032}, "notes_on_the_results": {"warnings": ["CaB₂O₄'s bare levels, and so the dipole, are those of its partly filled plane, and may be far from a real surface's. So may the line-up, where the crystals hardly bond."]}, "run_times": ["structure search with the learned potential PET-MAD and D3 (230 atoms): 958 s on 16 vCPUs (AMD EPYC).", "r²SCAN+rVV10 potentials and edges of a bulk crystal in our DFT code, 2 runs (2 to 28 atoms): 5 to 9 s each on 16 vCPUs (AMD EPYC).", "HSE06 band edges of a bulk crystal in our DFT code (28 atoms): 10 s on 60 vCPUs (AMD EPYC).", "HSE06 band edges of a bulk crystal in our DFT code (2 atoms): 6 s on 16 vCPUs (AMD EPYC).", "r²SCAN+rVV10 relaxation of a slab in our DFT code, 4 runs (98 to 230 atoms): 89 to 1,040 s each on 16 vCPUs (AMD EPYC).", "r²SCAN+rVV10 single point of a slab in our DFT code, 3 runs (98 to 230 atoms): 32 to 154 s each on 16 vCPUs (AMD EPYC, Intel Xeon)."]}